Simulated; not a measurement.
{"reaction": "WO2(CH3O)Cl + CH3OH → WO2(CH3O)2 + HCl", "what": "Protolysis in the gas: the CH3O of CH3OH takes the place of Cl on W, and that leaves with its H.", "about": "One reaction of two uncharged molecules in the gas. The first is a precursor for atomic layer or chemical vapour deposition, a fragment of one or the product of its earlier exchanges, and the other a co-reactant, etchant, by-product or radical that it may meet. Such reactions run where doses overlap, and are only analogues of those on a surface. The reaction was listed by rule, so the same pair may react faster in another way, and its molecules may never have been made. Each is taken as a monomer, though some, such as BH3 and many of Al's, dimerise. Formulas show which atoms are joined, and no multiple bonds.", "method": {"program": "PySCF 2.15.1, in Gaussian basis sets with density fitting. Elements beyond Kr have scalar-relativistic core potentials, and lighter ones no relativity.", "search": "The learned potential OrbMol-v2 searched each molecule's shapes, conformers and spins. It sought the path from random guesses with the bonds half made, and by drawing the free molecules together, and followed each saddle down on both sides. Isomers of one complex are taken to interconvert freely.", "structures": "The lowest few forms of each molecule and the lowest path's saddles were relaxed in ωB97X-D3(BJ), in def2-TZVP with def2-SVP on C and H. So were that path's intermediates, and the reactants' complex and the deepest one where the potential binds them by over 34 kJ/mol, in one whole spin. That functional also gave the harmonic vibrations (by finite differences), the dipoles, the Mayer bond orders and the Hirshfeld charges, whose free atoms are spherical, spin-restricted Hartree–Fock ones.", "energies": "Single points on those structures in def2-TZVPD, with no counterpoise correction. ωB97M-V is the main method, and each molecule has the spin that is lowest in it. Open shells are unrestricted, and so is a singlet saddle, pair's complex or molecule with a partly filled d shell, where ωB97X-D3(BJ) finds that lower. Those states were tested for stability only in that functional, from which the others start. The d⁰ molecules of Cr, Ru and Os were tested too, unless a doubt says otherwise, but are taken as open shells only where all four functionals prefer that by 8 kJ/mol or more, since exact exchange favours it. Other singlet molecules are restricted and untested. r²SCAN has no exact exchange, and usually puts barriers too low. Spin–orbit coupling is left out, but for the levels of free O, OH and halogen atoms, which are from separate first-order PBE0 runs in our DFT code.", "CCSD(T)": "On restricted Hartree–Fock orbitals with a frozen core, in def2-TZVPP, plus MP2's change on going to def2-QZVPP. It isn't extrapolated to a complete basis. Transition metals' outer s and p shells, and the d shells of Ga to Br and In to I, are correlated in these valence bases with no counterpoise correction, which overbinds their saddles and complexes (by up to 26 kJ/mol, or 39%, in a few tests in MP2).", "thermal_terms": "Ideal gases at 1 bar, of rigid rotors with unscaled harmonic vibrations, each in one conformer. The entropy of modes under about 100 cm⁻¹ is damped by Grimme's formula. All the methods share these terms.", "rates": "Transition-state theory from the free reactants over each saddle, with Eckart's tunnelling. That is in series with their meeting, as hard spheres 5 Å across, and with the products' parting, by detailed balance with such a meeting (or for a single product, with its falling apart at kT/h). They're forward rates, in the limit of high pressure, with any complex in a steady state. An error of 10 kJ/mol changes one eightfold at 300 °C. The shared entropies' error can be tenfold too, and isn't in the spread."}, "known_errors": ["Against measurements on small molecules, ωB97M-V missed three of our five marks. Its reaction enthalpies are off by 7 kJ/mol on average (8%) in 27 cases with no transition metal, which passed, and by 20 (24%) in 14 with one, which missed. Its 16 rates of abstraction are off threefold on average, which passed. Its 12 other rates are off twentyfold, and their changes between like cases by 106%, which missed. The worst are its only two of transition metals: Ti(NMe2)4 with NH3 is ten million times too slow, for no known reason, and Fe(CO)4 with H2, which changes spin, 20,000 times too fast. Its 20 activation energies are off by 7 kJ/mol (42%), which missed. In that order CCSD(T), which lacks that Ti case, is off by 6%, 16%, elevenfold, eightfold and 21%. Four more cases have no calculated rate. Nearly all the rates are of silanes and germanes, and none is of Mo, W, Ru, Rh or Ir, nor of an exchange between centres, a silylation, an addition to an oxo or a transfer of O.", "In 47 random cases with a rate, most of them small, a separate search from other random starts gave one over ten times higher in 1 (2%), by 300,000 times, and over ten times lower in 2.", "DFT refines only the potential's lowest saddle for a stage, unless that fails. "], "molecules": {"WO2(CH3O)Cl": {"spin": "singlet", "reacting_bonds": ["W–Cl 2.27 Å, order 1.05"], "charges_e": ["W +0.84"], "dipole_D": 4.02, "symmetry_number": 1}, "CH3OH": {"spin": "singlet", "reacting_bonds": ["H–O 0.96 Å, order 0.98"], "dipole_D": 1.78, "symmetry_number": 1}, "WO2(CH3O)2": {"spin": "singlet", "reacting_bonds": ["W–O 1.86 Å, order 1.05"], "charges_e": ["W +0.89"], "dipole_D": 3.42, "symmetry_number": 2}, "HCl": {"spin": "singlet", "reacting_bonds": ["H–Cl 1.28 Å, order 0.99"], "dipole_D": 1.26, "symmetry_number": 1}}, "reaction_enthalpy_at_298_K_kJ_mol": {"ωB97M-V": 8.5, "PW6B95-D3(BJ)": 11.7, "PBE0-D3(BJ)": 13.5, "r²SCAN-D4": 10.4, "CCSD(T)": 9.4, "range": "5.0 kJ/mol, 47% of their mean size", "signs": "agree"}, "of_which_zero_point_kJ_mol": -10.6, "reaction_entropy_at_298_K_J_mol_K": -20.2, "ωB97M-V_reaction_free_energy_at_1_bar_kJ_mol": {"100 °C": 16.6, "200 °C": 19.2, "300 °C": 21.8, "400 °C": 24.4}, "paths": [{"whole_spin": "singlet", "tries": 160, "path": "The lowest found. A lower one may exist.", "stages": [{"saddle_between": "the reactants' complex and the products' complex, by descents on the potential, whose saddle is like this one", "imaginary_mode_cm-1": "589i", "enthalpy_over_the_free_reactants_at_298_K_kJ_mol": {"ωB97M-V": 17.6, "PW6B95-D3(BJ)": 21.9, "PBE0-D3(BJ)": 15.0, "r²SCAN-D4": 5.8, "CCSD(T)": 15.3, "range": "16.1 kJ/mol, 106% of their mean size", "signs": "agree"}, "of_which_zero_point_kJ_mol": -8.5, "entropy_at_298_K_J_mol_K": -174.6, "parting": ["W–Cl 2.84 Å, order 0.32", "H–O 1.30 Å, order 0.30"], "forming": ["W–O 1.99 Å, order 0.73", "H–Cl 1.46 Å, order 0.64"], "charge_on_the_first_reactants_atoms_e": -0.11, "structure_Å": "W 0.00 0.00 0.00; C -0.31 -1.97 -2.26; H -1.27 -2.48 -2.06; H -0.50 -1.12 -2.94; H 0.39 -2.67 -2.73; O 0.25 -1.52 -1.04; Cl -2.71 -0.84 -0.12; O -0.36 1.33 -0.98; O 1.53 0.30 0.67; C -0.77 0.74 2.91; H 0.31 0.76 3.10; H -1.28 0.22 3.74; H -1.15 1.77 2.84; O -1.03 0.04 1.70; H -2.14 -0.34 1.13"}], "lowest_complexes_found": [{"what": "the reactants' complex", "enthalpy_over_the_free_reactants_at_298_K_kJ_mol": {"ωB97M-V": -55.4, "PW6B95-D3(BJ)": -49.6, "PBE0-D3(BJ)": -49.7, "r²SCAN-D4": -56.4, "range": "6.8 kJ/mol, 13% of their mean size", "signs": "agree"}, "entropy_at_298_K_J_mol_K": -174.7, "parting": ["W–Cl 2.35 Å, order 0.89", "H–O 0.97 Å, order 0.94"], "forming": ["W–O 2.27 Å, order 0.34", "H–Cl 2.62 Å, order 0.00"], "charge_on_the_first_reactants_atoms_e": -0.24}]}], "rates": {"°C": [100, 200, 300, 400], "log10_rate_constant_cm3_per_molecule_and_s": {"ωB97M-V": [-17.9, -17.3, -16.8, -16.5], "PW6B95-D3(BJ)": [-18.5, -17.8, -17.2, -16.8], "PBE0-D3(BJ)": [-17.6, -17.0, -16.6, -16.3], "r²SCAN-D4": [-16.4, -16.1, -15.8, -15.6], "CCSD(T)": [-17.6, -17.1, -16.6, -16.3], "range": [2.1, 1.7, 1.4, 1.2]}, "ωB97M-V_log10_chance_per_collision": [-8.6, -8.0, -7.6, -7.2], "ωB97M-V_limited_at_300_°C_by": "a saddle", "ωB97M-V_tunnelling_factor_at_the_highest_saddle": [1.3, 1.2, 1.1, 1.1]}, "run_times": ["search over shapes, conformers and spins, with the learned potential OrbMol-v2, 4 runs (2 to 13 atoms): 10 to 42 s each on 4 vCPUs (AMD EPYC, Intel Xeon).", "ωB97X-D3(BJ) relaxations and vibrations, and single points in four functionals, in PySCF, 2 runs (9 to 13 atoms): 335 to 535 s each on 8 vCPUs (AMD EPYC).", "ωB97X-D3(BJ) relaxations and vibrations, and single points in four functionals, in PySCF, 2 runs (2 to 6 atoms): 8 to 31 s each on 4 vCPUs (AMD EPYC).", "search for a reaction's path, with the learned potential OrbMol-v2, 2 runs (15 atoms): 330 to 486 s each on 16 vCPUs (AMD EPYC).", "ωB97X-D3(BJ) saddle search and vibrations, and single points in four functionals, in PySCF (15 atoms): 1,301 s on 8 vCPUs (AMD EPYC).", "ωB97X-D3(BJ) relaxation of a complex, its vibrations, and single points in four functionals, in PySCF (15 atoms): 1,474 s on 8 vCPUs (AMD EPYC).", "CCSD(T) in a triple-zeta basis, and MP2 in that and a quadruple-zeta one, in PySCF (15 atoms): 1,746 s on 32 vCPUs (AMD EPYC).", "CCSD(T) in a triple-zeta basis, and MP2 in that and a quadruple-zeta one, in PySCF, 2 runs (9 to 13 atoms): 463 to 1,732 s each on 16 vCPUs (AMD EPYC).", "CCSD(T) in a triple-zeta basis, and MP2 in that and a quadruple-zeta one, in PySCF, 2 runs (2 to 6 atoms): 4 to 21 s each on 4 vCPUs (AMD EPYC)."]}